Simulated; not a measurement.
{"property": "nucleation of a metal on a surface: a small cluster, flat against heaped", "metal": "Sb", "atoms": 4, "substrate": "Si(111), with one H on each top Si atom", "series": ["Sb clusters on Si(111), with one H on each top Si atom, by the number of atoms", "Clusters of 4 atoms on Si(111), with one H on each top Si atom, by the metal", "Clusters of 4 Sb atoms, by the substrate"], "slab": "The slab was cut from the bulk crystal, with 3 bilayers and an H-capped back. The lowest bilayer and its H are held. Its cell has 72 atoms.", "method": "Plane-wave PAW DFT, with a dipole correction, a 2×2 k-mesh and 0.03 eV of Gaussian smearing, from which the energies are extrapolated to none. r²SCAN+rVV10 (cutoff 510 eV) chose the structures. PBEsol (510 eV) and rev-vdW-DF2 (510 eV) relaxed those again wherever they give a value, with no wider search. All are on r²SCAN+rVV10's lattice. HSE06+D3(BJ) (510 eV) gives single points on r²SCAN+rVV10's structures. In the DFT code each final energy had a search for lower electronic states with collinear spins, which doesn't try every magnetic order. There is no spin–orbit, zero-point or thermal term, and no vibrations were calculated. The free atom is in each method's lowest state, which needn't be the real atom's.", "search": "The learned potentials PET-MAD-S v1.6.0 and PET-OMat-S v1.0.0 (with D3) and a third one relaxed 450 random, grown and altered starts, and any that split or came within 4.3 Å of its periodic image was dropped. r²SCAN+rVV10 at 450 eV on a 1×1 k-mesh shifted off Γ began to relax 15 of their low structures, and went on with 7, of which 3 had the full settings. A potential also chose some of the relaxations' steps, but every structure here ends on DFT's own forces (at most 0.06 eV/Å, or 0.08 in the other relaxed methods).", "definitions": "A cluster is heaped if an atom sits on top of others, or stands over 1.2 Å above one and clearly further from the slab, so an upright one counts. Any other is called flat, and can be tilted, puckered or even three-dimensional. Either may be a saddle. One under which a bond of the slab has parted counts apart, as reacted. Reactions, alloying and defects weren't searched for. But for their difference, the energies are of the lower of flat and heaped, and a positive binding is a gain.", "known_errors": "This method missed our own marks against measurements. In r²SCAN+rVV10, dimers' binding on metals had a median error of 47% (0.09 eV; always guessing the measured median gives 34%), too strong in 6 of 14, with the right sign in 10 of 11 changes over 0.1 eV. Lone atoms' binding, nearly all on metals, had a median error of 26% (0.53 eV; always guessing the measured median gives 15%), too strong in 21 of 26, with the right sign in 48 of 62 changes over 0.1 eV. Whether the flat cluster of six is the lower gave the observed wetting in 50 of 59 pairs, and wrongly said 'wets' in 9 and 'does not wet' in 0, while guessing that metals alone are wetted gets 50. No nitride, silica or passivated face was among these. A search of twice the effort from another seed, on 25 random pairs of this sort, ended over 0.1 eV lower for 8 of 129 structures and as much higher for 1 (by at most 1.2 eV, or 11% of that one's binding against free atoms). It found 6 forms that the first hadn't, and missed 3. With a denser mesh (and a metal one layer thicker) or a wider sheet, the binding per atom of 12 clusters of four against free atoms moved by at most 0.09 eV (2%). Heaped less flat moved by at most 0.11 eV (10% of its mean size), but for one case whose new search missed the lowest heap, by 2.0 eV.", "doubts": ["Some of these results are doubtful; see the notes after them."], "note": "Its flat form's atoms differ in height by 0.8 Å, so that form isn't a level layer.", "energies_eV": {"heaped less flat, for the whole cluster (positive if flat is lower)": {"r²SCAN+rVV10": -1.67, "rev-vdW-DF2": -1.74, "HSE06+D3(BJ)": -1.65}, "binding per atom, against lone adatoms": {"r²SCAN+rVV10": 2.2, "PBEsol": 2.53, "rev-vdW-DF2": 2.33, "HSE06+D3(BJ)": 2.17}, "binding of the last atom, against a lone adatom": {"r²SCAN+rVV10": 3.7, "PBEsol": 4.14, "rev-vdW-DF2": 3.8}, "binding per atom, against free atoms": {"r²SCAN+rVV10": 2.36, "PBEsol": 2.66, "rev-vdW-DF2": 2.52, "HSE06+D3(BJ)": 2.45}, "binding against two clusters, of 2 and 2 atoms": {"r²SCAN+rVV10": 3.35, "PBEsol": 3.41, "rev-vdW-DF2": 2.95, "HSE06+D3(BJ)": 3.39}}, "agreement_on_the_sign": {"heaped less flat, for the whole cluster (positive if flat is lower)": "all 3 methods agree", "binding per atom, against lone adatoms": "all 4 methods agree"}, "changes_of_form": ["In PBEsol the flat cluster became heaped."], "structures_in_r²SCAN+rVV10": {"surface_cell_ang": [[11.53, 0.0], [-5.77, 9.99]], "flat": {"shape": "three-dimensional", "raised_atoms": 0, "distances_between_neighbours_ang": [2.77, 2.77, 2.77, 2.77], "each_atom's_nearest_in_the_slab_ang": ["H 3.62", "H 3.07, H 3.19", "H 3.11, H 3.15", "H 3.65"], "heights_over_the_clean_slab's_highest_atom_but_H_ang": [4.76, 3.91, 3.92, 4.47], "largest_move_of_a_slab_atom_but_H_ang": 0.03, "bader_charge_e": 0.07, "atoms'_Hirshfeld_moments_muB": [-0.6, 0.6, 0.6, -0.6], "moment_of_the_cell_muB": 0.0, "highest_filled_and_lowest_empty_level_on_the_mesh_from_the_vacuum_eV": [-4.93, -3.85], "binding_within_the_cluster_lifted_off_and_frozen_eV": 7.32, "binding_of_that_frozen_cluster_to_the_slab_eV": 0.43, "distance_to_its_periodic_image_ang": 7.8, "atoms_from_its_middle_ang": ["Sb -1.58 -1.00 0.49", "Sb 0.99 -1.61 -0.36", "Sb -1.03 1.58 -0.34", "Sb 1.62 1.03 0.21"], "nearest_slab_atoms_ang": ["H -0.26 -0.19 -2.78", "H -2.21 3.18 -2.79", "H 1.67 -3.55 -2.79"]}, "heaped": {"shape": "three-dimensional", "raised_atoms": 1, "distances_between_neighbours_ang": [2.82, 2.82, 2.82, 2.83, 2.83, 2.83], "each_atom's_nearest_in_the_slab_ang": ["H 5.00", "H 3.15, H 3.61", "H 3.14", "H 3.16, H 3.61, H 3.62"], "heights_over_the_clean_slab's_highest_atom_but_H_ang": [6.46, 4.15, 4.19, 4.1], "largest_move_of_a_slab_atom_but_H_ang": 0.03, "bader_charge_e": 0.05, "atoms'_Hirshfeld_moments_muB": [0.0, 0.0, 0.0, 0.0], "moment_of_the_cell_muB": 0.0, "highest_filled_and_lowest_empty_level_on_the_mesh_from_the_vacuum_eV": [-4.89, -3.61], "binding_within_the_cluster_lifted_off_and_frozen_eV": 9.06, "binding_of_that_frozen_cluster_to_the_slab_eV": 0.37, "distance_to_its_periodic_image_ang": 8.7, "atoms_from_its_middle_ang": ["Sb 0.03 0.05 1.73", "Sb -1.39 0.85 -0.58", "Sb -0.07 -1.64 -0.53", "Sb 1.43 0.74 -0.62"], "nearest_slab_atoms_ang": ["H -0.07 -0.11 -3.27", "H 3.78 -0.10 -3.23", "H -1.99 3.22 -3.23", "H 1.86 3.22 -3.23"]}}, "states_in_HSE06+D3(BJ)": {"flat": {"moment_of_the_cell_muB": 0.0, "highest_filled_and_lowest_empty_level_on_the_mesh_from_the_vacuum_eV": [-5.18, -3.68]}, "heaped": {"moment_of_the_cell_muB": 0.0, "highest_filled_and_lowest_empty_level_on_the_mesh_from_the_vacuum_eV": [-5.15, -3.44]}, "clean slab": {"band_edges_from_the_vacuum_on_a_3x3_mesh_through_Gamma_eV": [-5.15, -3.44]}, "D3's_part_of_heaped_less_flat_which_can_jump_with_coordination_eV": 0.16}, "lone_adatom": {"binding_against_the_free_atom_eV": {"r²SCAN+rVV10": 0.15, "PBEsol": 0.13, "rev-vdW-DF2": 0.19, "HSE06+D3(BJ)": 0.28}, "in_r²SCAN+rVV10": {"each_atom's_nearest_in_the_slab_ang": ["H 3.18, H 3.19, H 3.19"], "heights_over_the_clean_slab's_highest_atom_but_H_ang": [3.75], "largest_move_of_a_slab_atom_but_H_ang": 0.01, "bader_charge_e": 0.03, "atoms'_Hirshfeld_moments_muB": [2.8], "moment_of_the_cell_muB": 3.0, "highest_filled_and_lowest_empty_level_on_the_mesh_from_the_vacuum_eV": [-4.95, -3.66]}}, "free_atom's_unpaired_electrons": {"r²SCAN+rVV10": 3.0, "PBEsol": 3.0, "rev-vdW-DF2": 3.0, "HSE06+D3(BJ)": 3.0}, "clean_slab_in_r²SCAN+rVV10": {"band_edges_from_the_vacuum_on_a_3x3_mesh_through_Gamma_eV": [-4.92, -3.63]}, "other_runs": "Those of the lone adatom, the clean slab and the other references are in this pair's record of two atoms, and each smaller cluster's in its own.", "notes_on_the_results": {"doubts": ["With 1, 2 and 3 Sb a reacted structure lies lower in r²SCAN+rVV10, so the intact ones that the energies use are only metastable."]}, "run_times": ["relaxations with a learned potential, and not DFT, 5 runs (76 atoms): 1 to 7 s each on one shared H100.", "search for a cluster's structures on the learned potential PET-MAD-S v1.6.0 (76 atoms): 560 s on 8 vCPUs (AMD EPYC).", "search for a cluster's structures on the learned potential PET-OMat-S v1.0.0 (76 atoms): 539 s on 8 vCPUs (AMD EPYC).", "r²SCAN+rVV10 points of a first look at a cluster, in the DFT code, 5 runs (76 atoms): 66 to 143 s each on 8 vCPUs (AMD EPYC, AMD EPYC 9755, Intel Xeon).", "r²SCAN+rVV10 points of a first look at a cluster (first steps chosen on PET-OMat-S v1.0.0, corrected to them), in the DFT code, 5 runs (76 atoms): 77 to 128 s each on 8 vCPUs (AMD EPYC, AMD EPYC 9755, Intel Xeon).", "r²SCAN+rVV10 points of a first look at a cluster (first steps chosen on PET-MAD-S v1.6.0, corrected to them), in the DFT code, 5 runs (76 atoms): 64 to 206 s each on 8 vCPUs (AMD EPYC, AMD EPYC 9755, Intel Xeon).", "r²SCAN+rVV10 points that relax a cluster (first steps chosen on PET-MAD-S v1.6.0, corrected to them), in the DFT code, 2 runs (76 atoms): 373 to 465 s each on 8 vCPUs (Intel Xeon).", "r²SCAN+rVV10 points that relax a cluster (first steps chosen on PET-OMat-S v1.0.0, corrected to them), in the DFT code (76 atoms): 1,284 s on 8 vCPUs (Intel Xeon).", "r²SCAN+rVV10 points that relax a cluster, with the search for lower states (first steps chosen on PET-MAD-S v1.6.0, corrected to them), in the DFT code (76 atoms): 265 s on 16 vCPUs (AMD EPYC).", "r²SCAN+rVV10 points that relax a cluster, with the search for lower states, in the DFT code, 2 runs (76 atoms): 83 to 150 s each on 16 vCPUs (AMD EPYC, Intel Xeon).", "PBEsol points that relax a cluster, with the search for lower states (first steps chosen on PET-MAD-S v1.6.0, corrected to them), in the DFT code (76 atoms): 263 s on 16 vCPUs (AMD EPYC).", "rev-vdW-DF2 points that relax a cluster, with the search for lower states (first steps chosen on PET-MAD-S v1.6.0, corrected to them), in the DFT code (76 atoms): 505 s on 16 vCPUs (Intel Xeon).", "HSE06+D3(BJ) single point of a cluster on its slab, with the search for lower states, in the DFT code, 2 runs (76 atoms): 635 to 1,120 s each on 32 vCPUs (AMD EPYC 9755).", "r²SCAN+rVV10 single points of a cluster lifted off its slab, with the search for lower states, in the DFT code, 2 runs (4 atoms): 62 to 186 s each on 8 vCPUs (Intel Xeon).", "PBEsol points that relax a cluster, with the search for lower states, in the DFT code (76 atoms): 108 s on 16 vCPUs (Intel Xeon).", "rev-vdW-DF2 points that relax a cluster, with the search for lower states, in the DFT code (76 atoms): 100 s on 16 vCPUs (Intel Xeon 6975P-C)."]}